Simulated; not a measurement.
{"series": "Ordered monolayers: R = 11-aminoundecyl; bare rutile TiO₂(110); 3.49 molecules per nm²", "what_changes": "the head", "about": "These values are gathered from the members' own records, and the series may have further members that aren't given here. A pair of members is compared in the methods that have both. The methods disagree on it if two put it in opposite orders, each by more than any stated margin, and it's otherwise too close to tell if one is within that margin. Signs are counted likewise. A percentage is null where the mean size is within the margin. Agreement between methods doesn't show that they're right.", "quantities": [{"quantity": "the energy of the equation, per molecule, in eV", "methods_and_checks": ["Plane-wave PAW DFT in VASP 6.6.1, at 0 K with no vibrations. rev-vdW-DF2 relaxed the structures, and r²SCAN+rVV10, optB88-vdW and BEEF-vdW are single points on those. These calculations missed our marks against measured monolayers, as their changes of work function are off by 69 to 87%, mostly too negative, and their energies are unchecked. A second, harder search of 55 random layers found a packing over 0.1 eV lower for 3 of them, by up to 0.3 eV (16%). It moved their changes of work function, which depend strongly on the packing, by about 0.14 eV (12%) on average, and by up to 1.6 eV."], "members": [{"member": "R–COOH → RCOO* + H*", "note": "Protons moved as it relaxed. In each cell the molecules have given 1 to the face, where by the equation they give 2. The values are of the relaxed structure.", "rev-vdW-DF2": -2.58, "r²SCAN+rVV10": -2.79, "optB88-vdW": -3.1, "BEEF-vdW": -1.98}, {"member": "R–PO(OH)₂ → RPO₃H* + H*", "note": "Protons moved as it relaxed. In each cell the molecules have given 1 to the face, where by the equation they give 2. The values are of the relaxed structure.", "rev-vdW-DF2": -3.3, "r²SCAN+rVV10": -3.58, "optB88-vdW": -3.86, "BEEF-vdW": -2.52}, {"member": "R–SH → RS* + H*", "note": "Protons moved as it relaxed. In each cell the molecules have given 1 to the face, where by the equation they give 2. The values are of the relaxed structure.", "rev-vdW-DF2": -1.76, "r²SCAN+rVV10": -1.91, "optB88-vdW": -2.25, "BEEF-vdW": -1.03}], "agreement": {"margin": 0.1, "all methods": {"on_each_member's_sign": {"agree": 3, "disagree": 0}, "on_each_pair's_order": {"agree": 3, "disagree": 0}}, "r²SCAN+rVV10 against rev-vdW-DF2": {"on_each_member's_sign": {"agree": 3, "disagree": 0}, "on_each_pair's_order": {"agree": 3, "disagree": 0}, "mean_difference": -0.213, "mean_absolute_difference_as_percent_of_the_mean_size": 8.4, "mean_absolute_difference_in_changes_between_members_as_percent_of_their_mean_size": 8.4}, "optB88-vdW against rev-vdW-DF2": {"on_each_member's_sign": {"agree": 3, "disagree": 0}, "on_each_pair's_order": {"agree": 3, "disagree": 0}, "mean_difference": -0.523, "mean_absolute_difference_as_percent_of_the_mean_size": 20.5, "mean_absolute_difference_in_changes_between_members_as_percent_of_their_mean_size": 4.5}, "BEEF-vdW against rev-vdW-DF2": {"on_each_member's_sign": {"agree": 3, "disagree": 0}, "on_each_pair's_order": {"agree": 3, "disagree": 0}, "mean_difference": 0.703, "mean_absolute_difference_as_percent_of_the_mean_size": 27.6, "mean_absolute_difference_in_changes_between_members_as_percent_of_their_mean_size": 11.7}}}, {"quantity": "the change of work function, in eV", "methods_and_checks": ["Plane-wave PAW DFT in VASP 6.6.1, at 0 K with no vibrations. rev-vdW-DF2 relaxed the structures, and r²SCAN+rVV10, optB88-vdW and BEEF-vdW are single points on those. These calculations missed our marks against measured monolayers, as their changes of work function are off by 69 to 87%, mostly too negative, and their energies are unchecked. A second, harder search of 55 random layers found a packing over 0.1 eV lower for 3 of them, by up to 0.3 eV (16%). It moved their changes of work function, which depend strongly on the packing, by about 0.14 eV (12%) on average, and by up to 1.6 eV."], "members": [{"member": "R–COOH → RCOO* + H*", "note": "Protons moved as it relaxed. In each cell the molecules have given 1 to the face, where by the equation they give 2. The values are of the relaxed structure.", "rev-vdW-DF2": -2.48, "r²SCAN+rVV10": -2.54, "optB88-vdW": -2.48, "BEEF-vdW": -2.39}, {"member": "R–PO(OH)₂ → RPO₃H* + H*", "note": "Protons moved as it relaxed. In each cell the molecules have given 1 to the face, where by the equation they give 2. The values are of the relaxed structure.", "rev-vdW-DF2": -2.3, "r²SCAN+rVV10": -2.33, "optB88-vdW": -2.3, "BEEF-vdW": -2.21}, {"member": "R–SH → RS* + H*", "note": "Protons moved as it relaxed. In each cell the molecules have given 1 to the face, where by the equation they give 2. The values are of the relaxed structure.", "rev-vdW-DF2": -1.33, "r²SCAN+rVV10": -1.33, "optB88-vdW": -1.33, "BEEF-vdW": -1.27}], "agreement": {"margin": 0.3, "all methods": {"on_each_member's_sign": {"agree": 3, "disagree": 0}, "on_each_pair's_order": {"agree": 2, "disagree": 0, "too_close_to_tell": 1}}, "r²SCAN+rVV10 against rev-vdW-DF2": {"on_each_member's_sign": {"agree": 3, "disagree": 0}, "on_each_pair's_order": {"agree": 2, "disagree": 0, "too_close_to_tell": 1}, "mean_difference": -0.03, "mean_absolute_difference_as_percent_of_the_mean_size": 1.5, "mean_absolute_difference_in_changes_between_members_as_percent_of_their_mean_size": 5.2}, "optB88-vdW against rev-vdW-DF2": {"on_each_member's_sign": {"agree": 3, "disagree": 0}, "on_each_pair's_order": {"agree": 2, "disagree": 0, "too_close_to_tell": 1}, "mean_difference": 0.0, "mean_absolute_difference_as_percent_of_the_mean_size": 0.0, "mean_absolute_difference_in_changes_between_members_as_percent_of_their_mean_size": 0.0}, "BEEF-vdW against rev-vdW-DF2": {"on_each_member's_sign": {"agree": 3, "disagree": 0}, "on_each_pair's_order": {"agree": 2, "disagree": 0, "too_close_to_tell": 1}, "mean_difference": 0.08, "mean_absolute_difference_as_percent_of_the_mean_size": 3.9, "mean_absolute_difference_in_changes_between_members_as_percent_of_their_mean_size": 2.6}}}]}